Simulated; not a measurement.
{"material": "P6/mmm YB₂(10-10) on R-3m Bi₂Te₃(0001)", "family": "metals on semiconductors and insulators", "design": {"substrate": "Bi2Te3", "film": "YB2", "fit": 1}, "method": "One abrupt interface between two stoichiometric slabs in vacuum, at 0 K, with the film strained to the substrate. Indices are on the axes of each space group's standard setting. Each crystal was relaxed beforehand in r²SCAN+rVV10 in VASP. The learned potential PET-MAD ranked its faces and endings, and with D3 chose the arrangement, and but for magnetic metals and some other magnets set the film's thinning and inner displacements and each slab's far face, which DFT holds as they are. r²SCAN+rVV10 in our DFT code (PAW, 480 eV, dipole correction) relaxed up to 6 Å on each side of the interface, and the same atoms of each slab alone, for up to three pairs of endings. The values are those of the pair with the highest work of separation less the cost of its two cuts, which is the potential's less what the bare slabs gain in DFT. Band edges are those of the unstrained bulk crystals in HSE06, plus any spin–orbit shift, lined up by the atoms' potentials in each slab's middle, and followed to the interface along any field there. The spin–orbit shifts of Bi₂Te₃ are HSE06's own, on that build. They're how far the whole zone's edges move, against the mean potential, when the coupling is turned on.", "check_against_measurements": {"summary": "The barriers were compared with published measurements on 249 pairs, whatever face was measured and with a pair's two barriers related by its measured gap, and were 0.45 eV off for electrons and 0.53 for holes (root mean square), with the largest misses on wide gaps. Their differences between two substrates under one metal beat predicting none, though for electrons only narrowly without the gaps of over 5 eV, but those between two metals on one substrate didn't: they were 0.44 eV off against 0.38, though 70% of those measured at 0.2 eV or more had the right sign. The works were compared with those of 62 pairs, mostly from liquid drops on ceramics or glass and then raised by 28% (the median by which the solid metals' calculated surface energies exceed their liquids' measured surface tensions), and were 0.76 J/m² too high on average, most of all on nitrides, SiC and diamond, and their differences were worse than predicting none (1.04 against 0.54 J/m²). The dipole is unchecked. Where two metals' barriers were calculated to differ by 0.65 eV or more, the measured difference was typically a third of that, so a ranking of metals is the calculation's, and may not hold in real contacts. The 25 electron barriers that were calculated at 0.6 eV or less, with 1.5 eV or more for holes, were 0.5 eV too low on average. About a fifth of the library was added after this comparison: most of its magnets, ordered alloys and semimetals, every crystal of over 24 atoms, and those with Pr, Nd or a noble gas. Eleven electron barriers with those metals, seven of them Cr's, were then 0.77 eV off, or 0.43 without Cr on BN, which was 2.2 eV too low. Three more were stopped unfinished.", "properties": {"electron barrier": {"bar": "missed, with an error in a change of substrate of 0.63 eV, against a bar of 0.40 and 1.31 for predicting no change", "least_change_taken_as_resolved": "0.65 eV"}, "hole barrier": {"bar": "missed, with an error in a change of substrate of 0.80 eV, against a bar of 0.40 and 1.71 for predicting no change", "least_change_taken_as_resolved": "0.8 eV"}}, "failed": {"a barrier's change between two metals on one substrate": "an error of 0.44 eV, against a bar of 0.40 and 0.38 for predicting no change", "work of separation": "an error in a change of 1.04 J/m², against a bar of 0.45 and 0.54 for predicting no change"}}, "known_limit": "Against measurements of liquid metals on crystals with a gap, this method's works of separation did worse than predicting no change. They are those of ideal, clean faces, and can be many times the measured ones, above all on diamond, SiC and nitrides. Our DFT code often warns that a k-mesh, which is shifted off Γ, lacks the crystal's symmetry. For 107 bulk crystals with that warning, the HSE06 gaps were within 0.1 eV of VASP's. Its effect on the slabs is untested.", "warnings": ["Nothing tests how far the two crystals would react in time, or whether this interface could be grown. Other faces, endings or oxygen contents can give very different values."], "caution": "Some of these results are doubtful; see the notes after them.", "substrate": {"formula": "Bi2Te3", "space_group": "R-3m", "lattice_lengths_A": [4.393, 4.393, 31.582], "face": "(0001)", "cells_in_the_ending": 1, "outer_planes_before_relaxing": "Te, Bi at 1.7 Å", "on_the_relaxed_bare_face": "each element's outermost atom lies at a depth of 0.0 Å for Te and 1.7 Å for Bi", "hse06_gap_eV": 0.08, "r2scan_rvv10_gap_without_spin_orbit_coupling_eV": 0.72, "spin_orbit_coupling_included": true, "bare_ionisation_energy_eV": 5.3, "bare_electron_affinity_eV": 5.21}, "film": {"formula": "YB2", "space_group": "P6/mmm", "lattice_lengths_A": [3.296, 3.296, 3.86], "face": "(10-10)", "cells_in_the_ending": 1, "outer_planes_before_relaxing": "Y, B at 1.0 Å, B at 1.9 Å, Y at 2.9 Å", "on_the_relaxed_bare_face": "each element's outermost atom lies at a depth of 0.0 Å for Y and 1.1 Å for B", "note": "The lattice lengths are the unstrained crystal's, and the bare levels the strained film's.", "bare_work_function_eV": 2.9}, "fit": "4 cells of YB₂(10-10) on 3 of Bi₂Te₃(0001), with [2-423] along [10-10], in 50.1 Å² and 105 atoms; the film is strained by +0.0% and −1.4% in the plane and +0.3% along its normal", "values": {"electron_barrier_eV": null, "hole_barrier_eV": null, "work_of_separation_J_per_m2": 1.64, "shortest_distance_across_A": 2.88, "interface_dipole_eV": null}, "standard_errors": {"work_of_separation_J_per_m2": 0.03, "electron_barrier_eV": null, "hole_barrier_eV": null, "interface_dipole_eV": null, "shortest_distance_across_A": 0.33}, "definitions": {"electron_barrier_eV": "The substrate's conduction edge less the Fermi level.", "hole_barrier_eV": "The Fermi level less the substrate's valence edge.", "work_of_separation_J_per_m2": "The energy to part the interface into two relaxed slabs, with the film still strained.", "shortest_distance_across_A": "The shortest distance between an atom of the substrate and one of the film.", "interface_dipole_eV": "How far joining raises the film's levels against the substrate's, from where a common vacuum level puts them.", "standard_errors": "Rough allowances for tied endings, a field in a slab, charge in r²SCAN's bands or a semimetal's gap on the k-mesh. They aren't statistical, and leave out the method's own error."}, "search": ["the learned potential PET-MAD, with D3's dispersion, relaxed 30 placings of 3 pairs of endings, and has a work of separation of 1.92 J/m² for this one", "Bi₂Te₃ ends, before relaxing and in one cell of its face, in Te, Bi at 1.7 Å", "YB₂ ends, before relaxing and in one cell of its face, in Y, B at 1.0 Å, B at 1.9 Å, Y at 2.9 Å"], "other_endings": null, "bonding": "shortest distance across 2.88 Å (B–Te, the film's atom first); contacts within 1.17 times their covalent radii and 0.7 Å of both atoms' shortest: Y–Te 19.9 per nm² at 3.01–3.49 Å", "structure": {"cell_A": [[0.0, 7.609, 0.0], [-6.59, -3.805, 0.0], [0.0, 0.0, 60.48]], "symbols": "Te Bi Te Bi Te Te Bi Te Bi Te Te Bi Te Bi Te Te Bi Te Bi Te Te Bi Te Bi Te Te Bi Te Bi Te Te Bi Te Bi Te Te Bi Te Bi Te Te Bi Te Bi Te B B Y B B Y B B Y B B Y B B Y B B Y B B Y B B Y B B Y B B Y B B Y B B Y B B Y B B Y B B Y B B Y B B Y B B Y B B Y B B Y", "substrate_atoms": 45, "positions_from_the_learned_potential_A": [[-4.39, 0.0, 7.78], [-2.19, 1.27, 9.49], [-4.39, 2.54, 11.55], [-4.39, 0.0, 13.59], [-2.2, 1.27, 15.31], [-4.39, 2.54, 18.32], [-2.2, 3.8, 20.04], [-2.2, 1.27, 22.08], [-4.39, 2.54, 24.12], [-2.2, 3.8, 25.83], [-2.2, 1.27, 28.85], [-4.39, 2.54, 30.57], [-4.26, 0.02, 32.54], [-2.78, 1.72, 35.38], [-3.94, 3.55, 37.5], [-6.58, -3.8, 7.78], [-4.39, -2.53, 9.49], [-6.59, -1.26, 11.55], [-6.59, -3.8, 13.59], [-4.39, -2.54, 15.31], [-6.59, -1.27, 18.32], [-4.39, -0.0, 20.04], [-4.39, -2.54, 22.08], [-6.59, -1.27, 24.12], [-4.39, -0.0, 25.83], [-4.39, -2.54, 28.85], [-0.0, 2.54, 30.57], [-6.57, 3.76, 32.63], [-4.98, -2.15, 34.36], [-5.85, -0.73, 37.87], [-2.19, 3.81, 7.78], [-6.58, 1.27, 9.49], [-2.19, -1.26, 11.55], [-2.2, 3.8, 13.59], [-0.0, 5.07, 15.31], [-2.2, -1.27, 18.32], [-0.0, -0.0, 20.04], [-0.0, 5.07, 22.08], [-2.2, -1.27, 24.12], [-0.0, -0.0, 25.83], [-6.59, 1.27, 28.85], [-2.2, -1.27, 30.57], [-2.2, 3.79, 32.52], [-0.52, 3.73, 35.07], [-1.6, -0.46, 37.0], [-3.3, 2.49, 52.7], [-4.12, 3.91, 52.24], [-0.0, 0.58, 51.18], [-4.13, 3.91, 50.18], [-4.95, -2.27, 49.26], [-5.77, 2.96, 48.32], [-3.3, 2.49, 47.36], [-4.12, 3.92, 46.41], [-0.01, 0.58, 45.46], [-4.13, 3.92, 44.5], [-4.95, -2.26, 43.6], [-5.79, 2.96, 42.57], [-3.31, 2.5, 41.62], [-4.14, 3.93, 40.87], [-0.04, 0.53, 39.51], [-0.0, 4.39, 52.7], [-0.83, 5.82, 52.24], [-3.3, -1.32, 51.18], [-0.83, 5.81, 50.18], [-1.65, -0.37, 49.26], [-2.48, 4.86, 48.32], [-0.01, 4.39, 47.36], [-0.83, 5.82, 46.41], [-3.3, -1.32, 45.46], [-0.83, 5.82, 44.5], [-1.65, -0.37, 43.58], [-2.47, 4.87, 42.57], [-0.0, 4.37, 41.6], [-0.82, 5.8, 40.76], [-3.24, -1.31, 39.5], [-1.65, -0.37, 52.7], [-2.48, 1.06, 52.24], [-4.95, 1.54, 51.18], [-2.48, 1.06, 50.18], [-3.3, 2.49, 49.26], [-4.13, 0.11, 48.32], [-1.65, -0.37, 47.36], [-2.48, 1.06, 46.41], [-4.95, 1.54, 45.46], [-2.48, 1.06, 44.51], [-3.3, 2.49, 43.58], [-4.1, 0.11, 42.57], [-1.65, -0.37, 41.59], [-2.48, 1.06, 40.77], [-4.91, 1.57, 39.61], [-4.95, -2.27, 52.7], [-5.77, -0.84, 52.24], [-1.65, 3.44, 51.18], [-5.77, -0.84, 50.18], [-0.01, 4.39, 49.26], [-0.83, 2.01, 48.32], [-4.95, -2.27, 47.36], [-5.77, -0.84, 46.41], [-1.65, 3.44, 45.46], [-5.77, -0.84, 44.5], [-0.0, 4.38, 43.58], [-0.85, 2.0, 42.57], [-4.95, -2.27, 41.58], [-5.76, -0.85, 40.9], [-1.71, 3.42, 39.61]], "relaxed_positions_A": [[-4.39, 0.0, 7.78], [-2.19, 1.27, 9.49], [-4.39, 2.54, 11.55], [-4.39, 0.0, 13.59], [-2.2, 1.27, 15.31], [-4.39, 2.54, 18.32], [-2.2, 3.8, 20.04], [-2.2, 1.27, 22.08], [-4.39, 2.54, 24.12], [-2.2, 3.8, 25.83], [-2.2, 1.27, 28.85], [-4.39, 2.54, 30.57], [-4.29, 0.01, 32.57], [-2.84, 1.7, 35.41], [-3.96, 3.55, 37.53], [-6.58, -3.8, 7.78], [-4.39, -2.53, 9.49], [-6.59, -1.26, 11.55], [-6.59, -3.8, 13.59], [-4.39, -2.54, 15.31], [-6.59, -1.27, 18.32], [-4.39, 0.0, 20.04], [-4.39, -2.54, 22.08], [-6.59, -1.27, 24.12], [-4.39, 0.0, 25.83], [-4.39, -2.54, 28.85], [0.0, 2.54, 30.57], [-6.6, 3.75, 32.65], [-5.01, -2.18, 34.35], [-5.83, -0.74, 37.99], [-2.19, 3.81, 7.78], [-6.58, 1.27, 9.49], [-2.19, -1.26, 11.55], [-2.2, 3.8, 13.59], [0.0, 5.07, 15.31], [-2.2, -1.27, 18.32], [0.0, 0.0, 20.04], [0.0, 5.07, 22.08], [-2.2, -1.27, 24.12], [0.0, 0.0, 25.83], [-6.59, 1.27, 28.85], [-2.2, -1.27, 30.57], [-2.19, 3.82, 32.55], [-0.59, 3.7, 35.05], [-1.6, -0.47, 36.96], [-3.31, 2.49, 52.67], [-4.13, 3.92, 52.21], [-0.01, 0.59, 51.16], [-4.14, 3.92, 50.15], [-4.96, -2.26, 49.24], [-5.78, 2.97, 48.29], [-3.31, 2.49, 47.34], [-4.13, 3.92, 46.39], [-0.02, 0.59, 45.43], [-4.13, 3.92, 44.47], [-4.97, -2.25, 43.55], [-5.79, 2.96, 42.57], [-3.32, 2.5, 41.66], [-4.15, 3.95, 40.88], [-0.1, 0.5, 39.51], [-0.01, 4.4, 52.67], [-0.84, 5.82, 52.21], [-3.31, -1.31, 51.16], [-0.84, 5.82, 50.15], [-1.66, -0.36, 49.24], [-2.49, 4.87, 48.29], [-0.02, 4.4, 47.34], [-0.84, 5.82, 46.39], [-3.31, -1.31, 45.43], [-0.84, 5.82, 44.48], [-1.66, -0.36, 43.54], [-2.47, 4.88, 42.57], [-0.01, 4.39, 41.61], [-0.83, 5.8, 40.78], [-3.19, -1.28, 39.51], [-1.66, -0.36, 52.67], [-2.49, 1.07, 52.21], [-4.96, 1.54, 51.16], [-2.49, 1.07, 50.15], [-3.31, 2.49, 49.24], [-4.13, 0.12, 48.29], [-1.66, -0.36, 47.34], [-2.49, 1.07, 46.39], [-4.96, 1.54, 45.43], [-2.49, 1.07, 44.48], [-3.32, 2.5, 43.56], [-4.11, 0.13, 42.55], [-1.66, -0.36, 41.65], [-2.49, 1.07, 40.8], [-4.91, 1.6, 39.65], [-4.96, -2.26, 52.67], [-5.78, -0.84, 52.21], [-1.66, 3.44, 51.16], [-5.78, -0.84, 50.15], [-0.02, 4.4, 49.24], [-0.84, 2.02, 48.29], [-4.96, -2.26, 47.34], [-5.78, -0.83, 46.39], [-1.66, 3.45, 45.43], [-5.78, -0.83, 44.47], [-0.0, 4.38, 43.55], [-0.86, 2.01, 42.55], [-4.96, -2.26, 41.59], [-5.77, -0.85, 40.87], [-1.74, 3.43, 39.63]], "largest_force_eV_per_A": 0.049}, "notes_on_the_results": {"warnings": ["Spin–orbit coupling may close or invert Bi₂Te₃'s gap, so its edges may be out by a few tenths of an eV.", "The joined cell has rearranged, moving an atom of Te in Bi₂Te₃ by 1.9 Å, and another search could end elsewhere.", "The crystals have begun to react or mix, and the values include that. These atoms have lost at least half of their shortest bonds to their own crystal, and are bonded to the other: 2 Te of Bi₂Te₃ (from Bi to Y).", "The comparison with measurements had no search of the whole zone, and took every spin–orbit shift from r²SCAN, so it doesn't test how the edges of Bi₂Te₃ are found here.", "Another pair of endings ties with the first, in this ranking or in the potential's alone, so its values could have come first."], "why_null": "Values of electron_barrier_eV, hole_barrier_eV, interface_dipole_eV and other_endings that aren't known to be sound are left out."}, "run_times": ["structure search with the learned potential PET-MAD and D3 (105 atoms): 140 s on 16 vCPUs (Intel Xeon).", "r²SCAN+rVV10 potentials and edges of a bulk crystal in our DFT code (5 atoms): 7 s on 16 vCPUs (AMD EPYC).", "HSE06 band edges of a bulk crystal in our DFT code (5 atoms): 10 s on 16 vCPUs (AMD EPYC).", "r²SCAN+rVV10 relaxation of a slab in our DFT code, 7 runs (45 to 105 atoms): 37 to 703 s each on 16 vCPUs (AMD EPYC, Intel Xeon).", "r²SCAN+rVV10 single point of a slab in our DFT code, 7 runs (45 to 105 atoms): 42 to 661 s each on 16 vCPUs (AMD EPYC, Intel Xeon).", "HSE06 band edges of Bi₂Te₃, at listed points and over the zone, in our DFT code (5 atoms): 14 s on 16 vCPUs (AMD EPYC).", "HSE06 band edges of Bi₂Te₃ over the zone, without and with spin–orbit coupling, each started from r²SCAN, in our DFT code (5 atoms): 174 s on 16 vCPUs (Intel Xeon)."]}